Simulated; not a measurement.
{"material": "I4/mmm Ba₂ZrO₄(001) on P4₃2₁2 Y₂Ge₂O₇(001)", "family": "junctions of semiconductors and insulators", "design": {"substrate": "Y2Ge2O7", "film": "Ba2ZrO4", "fit": 1}, "method": "One abrupt interface between two stoichiometric slabs in vacuum, at 0 K, with the film strained to the substrate. Indices are on the axes of each space group's standard setting. Each crystal was relaxed beforehand in r²SCAN+rVV10 in VASP. The learned potential PET-MAD ranked its faces and endings, and with D3 chose the arrangement, and but for magnetic metals and some other magnets set the film's thinning and inner displacements and each slab's far face, which DFT holds as they are. r²SCAN+rVV10 in our DFT code (PAW, 480 eV, dipole correction) relaxed up to 6 Å on each side of the interface, and the same atoms of each slab alone, for up to three pairs of endings. The values are those of the pair with the highest work of separation less the cost of its two cuts, which is the potential's less what the bare slabs gain in DFT. A further search with PET-MAD and D3 then tried Y₂Ge₂O₇(001) with another cut, which needs a doubled cell. Its best pair of endings was relaxed in the same way, with its next if that was within 0.5 J/m², unless the potential put them over 1.5 J/m² behind the first search's best. They're ranked against single points of the first search's leading pair on that build, whose relaxed bare film they use where they share it. In that ranking the cuts' costs are from the bare slabs' DFT energies, with the potential's allowance for one face of a slab having relaxed more than the other. Any lead of under 0.4 J/m² then counts as a tie. Band edges are those of the unstrained bulk crystals in HSE06, plus any spin–orbit shift, lined up by the atoms' potentials in each slab's middle, and followed to the interface along any field there. The spin–orbit shifts of Y₂Ge₂O₇ and Ba₂ZrO₄ are from r²SCAN in VASP.", "check_against_measurements": {"summary": "The valence offsets were compared with published measurements on 103 pairs, whatever face was measured, and the conduction offsets on 40, many of them derived from measured gaps. They were 0.91 and 0.93 eV off (root mean square). Half of the valence offsets were within 0.38 eV, but 19 missed by over 1 eV, and the worst by 3.9 eV. Sorted afterwards, those with a face that is said to be made neutral by a partly filled plane, or with a warning of a field, did no better than predicting no change, and those with a gap of over 6 eV were about 1.2 eV off. The work and the dipole are unchecked. About a fifth of the library was added after this comparison: most of its magnets, ordered alloys and semimetals, every crystal of over 24 atoms, and those with Pr, Nd or a noble gas.", "properties": {"valence offset": {"bar": "missed, with a mean error in a change of 0.92 eV, against a bar of 0.35 and 1.76 for predicting no change", "least_change_taken_as_resolved": "0.95 eV"}, "conduction offset": {"bar": "missed, with a mean error in a change of 0.70 eV, against a bar of 0.35 and 1.42 for predicting no change", "least_change_taken_as_resolved": "0.95 eV"}}}, "known_limit": "Our DFT code often warns that a k-mesh, which is shifted off Γ, lacks the crystal's symmetry. For 107 bulk crystals with that warning, the HSE06 gaps were within 0.1 eV of VASP's. Its effect on the slabs is untested.", "warnings": ["Only those faces of Y₂Ge₂O₇ that have small cells were tried, so it may have one of lower energy.", "Nothing tests how far the two crystals would react in time, or whether this interface could be grown. Other faces, endings or oxygen contents can give very different values."], "caution": "Some of these results are doubtful; see the notes after them.", "substrate": {"formula": "Y2Ge2O7", "space_group": "P4_32_12", "lattice_lengths_A": [6.799, 6.799, 12.379], "face": "(001)", "cells_in_the_ending": 2, "outer_planes_before_relaxing": "O, O₂ at 0.6 Å, O₂ at 0.9 Å, Y₄Ge₄O₄ at 1.5 Å", "on_the_relaxed_bare_face": "each element's outermost atom lies at a depth of 0.0 Å for O, 1.1 Å for Ge and 1.1 Å for Y", "hse06_gap_eV": 5.83, "r2scan_rvv10_gap_without_spin_orbit_coupling_eV": 4.65, "spin_orbit_coupling_included": true, "bare_ionisation_energy_eV": 8.78, "bare_electron_affinity_eV": 2.94}, "film": {"formula": "Ba2ZrO4", "space_group": "I4/mmm", "lattice_lengths_A": [4.182, 4.182, 13.431], "face": "(001)", "cells_in_the_ending": 1, "outer_planes_before_relaxing": "BaO, ZrO₂ at 2.1 Å", "on_the_relaxed_bare_face": "each element's outermost atom lies at a depth of 0.0 Å for O, 0.1 Å for Ba and 2.0 Å for Zr", "note": "The lattice lengths are the unstrained crystal's, and the bare levels the strained film's.", "hse06_gap_eV": 4.61, "r2scan_rvv10_gap_without_spin_orbit_coupling_eV": 3.61, "spin_orbit_coupling_included": true, "bare_ionisation_energy_eV": 4.82, "bare_electron_affinity_eV": 0.22}, "fit": "5 cells of Ba₂ZrO₄(001) on 2 of Y₂Ge₂O₇(001), with [120] along [110], in 92.5 Å² and 237 atoms; the film is strained by +2.8% and +2.8% in the plane and −1.6% along its normal", "values": {"valence_offset_eV": 0.83, "conduction_offset_eV": -0.39, "work_of_separation_J_per_m2": 1.16, "shortest_distance_across_A": 1.74, "interface_dipole_eV": -3.12, "alignment": "straddling (type I), with the lower conduction edge in Ba₂ZrO₄ and the higher valence edge in Ba₂ZrO₄"}, "standard_errors": {}, "definitions": {"valence_offset_eV": "The film's valence edge less the substrate's.", "conduction_offset_eV": "The film's conduction edge less the substrate's.", "work_of_separation_J_per_m2": "The energy to part the interface into two relaxed slabs, with the film still strained.", "shortest_distance_across_A": "The shortest distance between an atom of the substrate and one of the film.", "interface_dipole_eV": "How far joining raises the film's levels against the substrate's, from where a common vacuum level puts them."}, "search": ["the learned potential PET-MAD, with D3's dispersion, relaxed 32 placings in its first search and 32 more in its further one, and has a work of separation of 1.18 J/m² for the reported placing", "Y₂Ge₂O₇(001) is made neutral by a partly filled outer plane, and ends, before relaxing and in 2 cells of its face, in O, O₂ at 0.6 Å, O₂ at 0.9 Å, Y₄Ge₄O₄ at 1.5 Å", "Ba₂ZrO₄ ends, before relaxing and in one cell of its face, in BaO, ZrO₂ at 2.1 Å"], "other_endings": ["in the same functional, on the earlier build, with Y₂Ge₂O₇ ending in O, O at 0.3 Å, YGeO at 0.9 Å, O at 2.5 Å (the cut goes through a plane of Y₂Ge₂O₂, and leaves it partly filled, with YGeO) (in 1 cell of its face), which ranks 0.86 J/m² behind: valence offset +1.26 eV, conduction offset +0.03 eV, dipole −2.71 eV and work of separation 0.77 J/m², with a bare ionisation energy of 8.81 eV for Y₂Ge₂O₇ and O–Ge nearest across (its joined cell's furthest atom, of O, moved 2.50 Å; less sure, for a rearranged joined cell and a rearranged bare slab)"], "bonding": "shortest distance across 1.74 Å (O–Ge, the film's atom first); contacts within 1.17 times their covalent radii and 0.7 Å of both atoms' shortest: O–Ge 1.1 per nm² at 1.74 Å, O–Y 2.2 per nm² at 2.38–2.47 Å, Ba–O 9.7 per nm² at 2.56–3.21 Å, Ba–Ge 1.1 per nm² at 3.17 Å, Ba–Y 2.2 per nm² at 3.33–3.44 Å", "structure": {"cell_A": [[6.799, 6.799, 0.0], [-6.799, 6.799, 0.0], [0.0, 0.0, 50.4]], "symbols": "O O O O O Y Y Ge Ge O O O O Ge Ge Y Y O O O O O O O O O O Y Y Ge Ge O O O O Ge Ge Y Y O O O O O O O O O O Y Y Ge Ge O O O O Ge Ge Y Y O O O O O O O O O O Y Y Ge Ge O O O O Ge Ge Y Y O O O O O O O O O O Y Y Ge Ge O O O O Ge Ge Y Y O O O O O O O O O O Y Y Ge Ge O O O O Ge Ge Y Y O O O O O O Ba Zr O O Ba O O Ba Zr O O Ba O O Ba Zr O O Ba O O Ba Zr O O Ba O O Ba Zr O O Ba O O Ba Zr O O Ba O O Ba Zr O O Ba O O Ba Zr O O Ba O O Ba Zr O O Ba O O Ba Zr O O Ba O O Ba Zr O O Ba O O Ba Zr O O Ba O O Ba Zr O O Ba O O Ba Zr O O Ba O O Ba Zr O O Ba O", "substrate_atoms": 132, "positions_from_the_learned_potential_A": [[1.19, 1.88, 6.67], [-2.47, 7.95, 7.02], [4.1, 7.95, 6.97], [-1.12, 10.64, 7.4], [-1.27, 3.81, 7.43], [4.43, 5.97, 7.83], [-2.37, 5.89, 7.78], [-2.4, 9.48, 7.79], [-2.57, 2.65, 7.78], [3.14, 3.95, 7.75], [-3.82, 3.91, 7.62], [-0.17, 13.12, 7.84], [-0.11, 6.18, 7.85], [-5.7, 7.54, 7.95], [0.87, 7.21, 8.79], [0.9, 3.75, 7.84], [0.87, 11.09, 8.14], [2.39, 6.36, 8.85], [-4.51, 6.34, 8.59], [0.97, 2.02, 9.19], [0.99, 8.93, 8.93], [-2.08, 8.91, 9.49], [4.56, 8.88, 9.48], [4.74, 5.83, 10.05], [-2.14, 5.75, 10.01], [0.48, 4.47, 10.45], [0.46, 11.31, 10.39], [2.68, 5.71, 10.95], [-4.24, 5.82, 10.9], [-0.64, 12.57, 11.03], [-0.71, 5.63, 10.96], [-6.23, 6.98, 11.2], [0.38, 7.04, 10.65], [2.92, 3.58, 11.17], [2.87, 10.43, 11.14], [-2.7, 9.12, 11.1], [4.06, 9.15, 11.12], [0.88, 2.39, 11.27], [0.86, 9.27, 11.21], [-3.77, 7.86, 11.76], [2.9, 7.9, 11.74], [-1.25, 9.23, 12.07], [-1.25, 2.43, 12.07], [-1.34, 12.26, 12.62], [-1.34, 5.46, 12.62], [2.43, 5.55, 13.17], [-4.37, 5.55, 13.17], [1.1, 2.97, 13.5], [1.1, 9.77, 13.5], [-4.4, 7.64, 14.04], [2.4, 7.64, 14.04], [2.36, 4.08, 14.1], [2.36, 10.88, 14.1], [-3.19, 9.67, 14.15], [3.61, 9.67, 14.15], [0.21, 0.53, 14.18], [0.21, 7.33, 14.18], [5.76, 6.12, 14.24], [-1.04, 6.12, 14.24], [-1.0, 9.35, 14.3], [-1.0, 2.55, 14.3], [-2.3, 7.23, 14.83], [4.5, 7.23, 14.83], [-0.97, 11.45, 15.16], [-0.97, 4.65, 15.16], [2.06, 4.74, 15.71], [-4.74, 4.74, 15.71], [-4.65, 7.77, 16.27], [2.15, 7.77, 16.27], [-0.43, 9.1, 16.6], [-0.43, 2.3, 16.6], [-2.55, 7.8, 17.13], [4.24, 7.8, 17.13], [0.68, 1.04, 17.19], [0.68, 7.84, 17.19], [6.27, 6.59, 17.25], [-0.53, 6.59, 17.25], [-2.87, 9.99, 17.28], [-2.87, 3.19, 17.28], [2.72, 4.44, 17.33], [-4.08, 4.44, 17.33], [-0.85, 11.2, 17.39], [-0.85, 4.4, 17.39], [3.83, 5.7, 17.93], [-2.97, 5.7, 17.93], [1.25, 4.37, 18.26], [1.25, 11.17, 18.26], [1.34, 1.34, 18.81], [1.34, 8.14, 18.81], [-2.46, 8.08, 19.43], [4.38, 8.02, 19.33], [-1.11, 10.63, 19.74], [-1.12, 3.82, 19.64], [4.47, 5.93, 20.21], [-2.44, 5.94, 20.24], [-2.37, 9.54, 20.39], [-2.37, 2.7, 20.21], [3.16, 3.95, 20.48], [-3.64, 3.86, 20.35], [-0.18, 13.05, 20.36], [-0.21, 6.26, 20.37], [-5.69, 7.41, 20.4], [1.01, 7.48, 20.41], [0.95, 4.2, 20.43], [1.01, 11.04, 20.63], [2.32, 6.38, 20.94], [-4.49, 6.3, 21.04], [1.02, 2.08, 21.34], [0.98, 8.86, 21.48], [-2.11, 8.98, 22.02], [-1.95, 2.04, 21.79], [4.81, 5.73, 22.43], [-2.13, 5.79, 22.4], [0.46, 4.4, 22.7], [0.58, 11.21, 23.09], [2.59, 5.73, 23.02], [-3.96, 5.73, 23.86], [-0.62, 12.49, 23.56], [-0.72, 5.55, 23.42], [-6.13, 6.91, 23.72], [0.54, 6.74, 23.76], [2.93, 3.71, 23.86], [3.06, 10.24, 23.79], [-2.61, 9.25, 23.71], [4.21, 8.95, 23.41], [0.92, 2.29, 23.47], [1.05, 8.95, 23.8], [-3.72, 7.95, 24.17], [3.09, 7.66, 23.85], [-1.08, 9.21, 24.51], [-1.14, 2.25, 24.35], [-1.7, 5.31, 24.85], [-2.53, 9.73, 43.73], [-1.15, 7.01, 43.58], [-2.51, 9.73, 41.7], [-3.2, 7.69, 41.69], [-0.48, 9.05, 41.7], [-1.16, 7.01, 39.74], [-2.52, 9.73, 39.57], [-1.16, 7.01, 37.17], [-2.52, 9.73, 37.01], [-1.16, 7.01, 35.07], [-0.48, 9.05, 35.07], [-3.2, 7.69, 35.07], [-2.52, 9.73, 33.14], [-1.16, 7.01, 32.98], [-2.5, 9.57, 30.69], [-1.13, 6.99, 30.35], [-2.5, 9.75, 28.61], [-3.25, 7.65, 28.54], [-0.47, 9.07, 28.54], [-1.18, 7.29, 26.39], [-2.84, 9.69, 26.66], [1.55, 8.37, 43.73], [2.93, 5.65, 43.58], [1.57, 8.37, 41.7], [0.88, 6.33, 41.69], [3.6, 7.69, 41.7], [2.92, 5.65, 39.74], [1.56, 8.37, 39.57], [2.92, 5.65, 37.17], [1.56, 8.37, 37.01], [2.92, 5.65, 35.07], [3.6, 7.69, 35.07], [0.88, 6.33, 35.07], [1.56, 8.37, 33.14], [2.92, 5.65, 32.98], [1.67, 8.34, 30.45], [2.8, 5.72, 30.4], [1.62, 8.37, 28.29], [0.9, 6.35, 28.34], [3.65, 7.64, 28.17], [3.03, 5.33, 26.41], [1.32, 8.66, 26.26], [-3.89, 5.65, 43.73], [-2.51, 2.93, 43.58], [-3.87, 5.65, 41.7], [2.24, 10.41, 41.69], [-1.84, 4.97, 41.7], [-2.52, 2.93, 39.74], [-3.88, 5.65, 39.57], [-2.52, 2.93, 37.17], [-3.88, 5.65, 37.01], [-2.52, 2.93, 35.07], [-1.84, 4.97, 35.07], [2.24, 10.41, 35.07], [-3.88, 5.65, 33.14], [-2.52, 2.93, 32.98], [-3.96, 5.55, 30.51], [-2.54, 3.05, 30.37], [-3.89, 5.65, 28.39], [2.28, 10.4, 28.45], [-1.85, 5.01, 28.33], [-2.42, 3.25, 26.38], [-4.17, 5.63, 26.29], [0.19, 4.29, 43.73], [1.57, 1.57, 43.58], [0.21, 4.29, 41.7], [-0.48, 2.25, 41.69], [2.24, 3.61, 41.7], [1.56, 1.57, 39.74], [0.2, 4.29, 39.57], [1.56, 1.57, 37.17], [0.2, 4.29, 37.01], [1.56, 1.57, 35.07], [2.24, 3.61, 35.07], [-0.48, 2.25, 35.07], [0.2, 4.29, 33.14], [1.56, 1.57, 32.98], [0.06, 4.38, 30.57], [-5.17, 8.39, 30.42], [0.25, 4.31, 28.41], [-0.52, 2.2, 28.46], [2.24, 3.64, 28.81], [-5.08, 8.36, 26.62], [0.64, 3.97, 26.49], [5.63, 7.01, 43.73], [0.21, 11.09, 43.58], [5.65, 7.01, 41.7], [4.96, 4.97, 41.69], [-5.92, 6.33, 41.7], [0.2, 11.09, 39.74], [5.64, 7.01, 39.57], [0.2, 11.09, 37.17], [5.64, 7.01, 37.01], [0.2, 11.09, 35.07], [-5.92, 6.33, 35.07], [4.96, 4.97, 35.07], [5.64, 7.01, 33.14], [0.2, 11.09, 32.98], [5.47, 7.1, 30.61], [0.33, 10.97, 30.39], [5.6, 7.04, 28.69], [4.96, 5.0, 28.51], [-6.02, 6.35, 28.46], [0.12, 11.03, 26.55], [5.37, 5.58, 25.11]], "relaxed_positions_A": [[1.19, 1.88, 6.67], [-2.47, 7.95, 7.02], [4.1, 7.95, 6.97], [-1.12, 10.64, 7.4], [-1.27, 3.81, 7.43], [4.43, 5.97, 7.83], [-2.37, 5.89, 7.78], [-2.4, 9.48, 7.79], [-2.57, 2.65, 7.78], [3.14, 3.95, 7.75], [-3.82, 3.91, 7.62], [-0.17, 13.12, 7.84], [-0.11, 6.18, 7.85], [-5.7, 7.54, 7.95], [0.87, 7.21, 8.79], [0.9, 3.75, 7.84], [0.87, 11.09, 8.14], [2.39, 6.36, 8.85], [-4.51, 6.34, 8.59], [0.97, 2.02, 9.19], [0.99, 8.93, 8.93], [-2.08, 8.91, 9.49], [4.56, 8.88, 9.48], [4.74, 5.83, 10.05], [-2.14, 5.75, 10.01], [0.48, 4.47, 10.45], [0.46, 11.31, 10.39], [2.68, 5.71, 10.95], [-4.24, 5.82, 10.9], [-0.64, 12.57, 11.03], [-0.71, 5.63, 10.96], [-6.23, 6.98, 11.2], [0.38, 7.04, 10.65], [2.92, 3.58, 11.17], [2.87, 10.43, 11.14], [-2.7, 9.12, 11.1], [4.06, 9.15, 11.12], [0.88, 2.39, 11.27], [0.86, 9.27, 11.21], [-3.77, 7.86, 11.76], [2.9, 7.9, 11.74], [-1.25, 9.23, 12.07], [-1.25, 2.43, 12.07], [-1.34, 12.26, 12.62], [-1.34, 5.46, 12.62], [2.43, 5.55, 13.17], [-4.37, 5.55, 13.17], [1.1, 2.97, 13.5], [1.1, 9.77, 13.5], [-4.4, 7.64, 14.04], [2.4, 7.64, 14.04], [2.36, 4.08, 14.1], [2.36, 10.88, 14.1], [-3.19, 9.67, 14.15], [3.61, 9.67, 14.15], [0.21, 0.53, 14.18], [0.21, 7.33, 14.18], [5.76, 6.12, 14.24], [-1.04, 6.12, 14.24], [-1.0, 9.35, 14.3], [-1.0, 2.55, 14.3], [-2.3, 7.23, 14.83], [4.5, 7.23, 14.83], [-0.97, 11.45, 15.16], [-0.97, 4.65, 15.16], [2.06, 4.74, 15.71], [-4.74, 4.74, 15.71], [-4.65, 7.77, 16.27], [2.15, 7.77, 16.27], [-0.43, 9.1, 16.6], [-0.43, 2.3, 16.6], [-2.55, 7.8, 17.13], [4.24, 7.8, 17.13], [0.68, 1.04, 17.19], [0.68, 7.84, 17.19], [6.27, 6.59, 17.25], [-0.53, 6.59, 17.25], [-2.87, 9.99, 17.28], [-2.87, 3.19, 17.28], [2.72, 4.44, 17.33], [-4.08, 4.44, 17.33], [-0.85, 11.2, 17.39], [-0.85, 4.4, 17.39], [3.83, 5.7, 17.93], [-2.97, 5.7, 17.93], [1.25, 4.37, 18.26], [1.25, 11.17, 18.26], [1.34, 1.34, 18.81], [1.34, 8.14, 18.81], [-2.45, 8.08, 19.43], [4.39, 8.02, 19.31], [-1.11, 10.62, 19.74], [-1.12, 3.81, 19.64], [4.48, 5.93, 20.2], [-2.43, 5.94, 20.25], [-2.37, 9.53, 20.39], [-2.37, 2.7, 20.2], [3.17, 3.95, 20.49], [-3.64, 3.85, 20.34], [-0.17, 13.03, 20.34], [-0.21, 6.25, 20.36], [-5.69, 7.4, 20.39], [1.02, 7.48, 20.41], [0.96, 4.19, 20.42], [1.01, 11.03, 20.63], [2.32, 6.37, 20.93], [-4.49, 6.29, 21.02], [1.01, 2.07, 21.33], [0.98, 8.85, 21.47], [-2.1, 8.97, 22.03], [-1.97, 2.0, 21.77], [4.81, 5.71, 22.41], [-2.13, 5.76, 22.39], [0.46, 4.38, 22.69], [0.58, 11.19, 23.09], [2.6, 5.71, 23.0], [-3.95, 5.71, 23.88], [-0.62, 12.48, 23.55], [-0.72, 5.53, 23.41], [-6.12, 6.9, 23.7], [0.55, 6.73, 23.74], [2.94, 3.71, 23.86], [3.06, 10.22, 23.78], [-2.6, 9.25, 23.72], [4.21, 8.93, 23.4], [0.93, 2.27, 23.46], [1.05, 8.93, 23.8], [-3.71, 7.95, 24.18], [3.1, 7.64, 23.85], [-1.06, 9.21, 24.51], [-1.13, 2.24, 24.34], [-1.7, 5.31, 24.84], [-2.53, 9.73, 43.71], [-1.15, 7.02, 43.56], [-2.52, 9.74, 41.68], [-3.2, 7.69, 41.67], [-0.48, 9.05, 41.67], [-1.16, 7.01, 39.71], [-2.53, 9.74, 39.55], [-1.16, 7.01, 37.15], [-2.52, 9.73, 36.99], [-1.16, 7.01, 35.05], [-0.48, 9.05, 35.05], [-3.2, 7.69, 35.05], [-2.52, 9.73, 33.12], [-1.16, 7.01, 32.96], [-2.52, 9.5, 30.66], [-1.13, 6.99, 30.32], [-2.5, 9.76, 28.59], [-3.25, 7.64, 28.49], [-0.47, 9.08, 28.51], [-1.19, 7.29, 26.38], [-2.81, 9.7, 26.64], [1.55, 8.37, 43.71], [2.93, 5.66, 43.56], [1.56, 8.38, 41.68], [0.88, 6.33, 41.67], [3.6, 7.69, 41.67], [2.92, 5.65, 39.71], [1.55, 8.38, 39.55], [2.92, 5.65, 37.15], [1.56, 8.37, 36.99], [2.92, 5.65, 35.05], [3.6, 7.69, 35.05], [0.88, 6.33, 35.05], [1.56, 8.37, 33.12], [2.92, 5.65, 32.96], [1.66, 8.34, 30.43], [2.79, 5.74, 30.38], [1.62, 8.37, 28.27], [0.89, 6.35, 28.32], [3.64, 7.63, 28.17], [3.02, 5.34, 26.39], [1.32, 8.65, 26.24], [-3.89, 5.65, 43.71], [-2.51, 2.94, 43.56], [-3.88, 5.66, 41.68], [2.24, 10.41, 41.67], [-1.84, 4.97, 41.67], [-2.52, 2.93, 39.71], [-3.89, 5.66, 39.55], [-2.52, 2.93, 37.15], [-3.88, 5.65, 36.99], [-2.52, 2.93, 35.05], [-1.84, 4.97, 35.05], [2.24, 10.41, 35.05], [-3.88, 5.65, 33.12], [-2.52, 2.93, 32.96], [-3.97, 5.55, 30.47], [-2.53, 3.04, 30.34], [-3.89, 5.64, 28.37], [2.28, 10.39, 28.42], [-1.86, 5.01, 28.31], [-2.43, 3.24, 26.36], [-4.18, 5.61, 26.25], [0.19, 4.29, 43.71], [1.57, 1.58, 43.56], [0.2, 4.3, 41.68], [-0.48, 2.25, 41.67], [2.24, 3.61, 41.67], [1.56, 1.57, 39.71], [0.19, 4.3, 39.55], [1.56, 1.57, 37.15], [0.2, 4.29, 36.99], [1.56, 1.57, 35.05], [2.24, 3.61, 35.05], [-0.48, 2.25, 35.05], [0.2, 4.29, 33.12], [1.56, 1.57, 32.96], [0.07, 4.35, 30.53], [-5.17, 8.4, 30.4], [0.24, 4.31, 28.38], [-0.52, 2.2, 28.42], [2.25, 3.65, 28.76], [-5.06, 8.37, 26.61], [0.64, 3.98, 26.47], [5.63, 7.01, 43.71], [0.21, 11.1, 43.56], [5.64, 7.02, 41.68], [4.96, 4.97, 41.67], [-5.92, 6.33, 41.67], [0.2, 11.09, 39.71], [5.63, 7.02, 39.55], [0.2, 11.09, 37.15], [5.64, 7.01, 36.99], [0.2, 11.09, 35.05], [-5.92, 6.33, 35.05], [4.96, 4.97, 35.05], [5.64, 7.01, 33.12], [0.2, 11.09, 32.96], [5.48, 7.12, 30.58], [0.34, 10.97, 30.36], [5.61, 7.05, 28.66], [4.96, 5.0, 28.52], [-6.02, 6.35, 28.43], [0.11, 11.02, 26.54], [5.38, 5.6, 25.09]], "largest_force_eV_per_A": 0.021}, "notes_on_the_results": {"warnings": ["Y₂Ge₂O₇'s bare levels, and so the dipole, are those of its partly filled plane, and may be far from a real surface's. So may the line-up, where the crystals hardly bond.", "In the slab of Ba₂ZrO₄, the elements' potentials have shifted from the bulk's by amounts that differ by 0.32 eV, and their mean places its edges.", "The joined cell has rearranged, moving an atom of O in Ba₂ZrO₄ by 1.9 Å, and another search could end elsewhere.", "The crystals have begun to react or mix, and the values include that. These atoms have lost at least half of their shortest bonds to their own crystal, and are bonded to the other: 1 O of Ba₂ZrO₄ (from Zr to Ge).", "The comparison with measurements was made on an earlier build than this pair's runs, and wasn't repeated on theirs."]}, "run_times": ["structure search with the learned potential PET-MAD and D3 (237 atoms): 1,394 s on 16 vCPUs (AMD EPYC).", "r²SCAN+rVV10 potentials and edges of a bulk crystal in our DFT code, 2 runs (7 to 44 atoms): 8 to 14 s each on 16 vCPUs (AMD EPYC).", "HSE06 band edges of a bulk crystal in our DFT code (44 atoms): 17 s on 60 vCPUs (AMD EPYC).", "HSE06 band edges of a bulk crystal in our DFT code (7 atoms): 9 s on 16 vCPUs (AMD EPYC).", "r²SCAN+rVV10 relaxation of a slab in our DFT code, 3 runs (105 to 237 atoms): 92 to 653 s each on 16 vCPUs (AMD EPYC, Intel Xeon).", "r²SCAN+rVV10 single point of a slab in our DFT code, 3 runs (105 to 237 atoms): 41 to 224 s each on 16 vCPUs (AMD EPYC).", "structure search with the learned potential PET-MAD and D3 (237 atoms): 679 s on 16 vCPUs (AMD EPYC).", "r²SCAN+rVV10 single point of a slab in our DFT code, 2 runs (237 atoms): 106 to 111 s each on 16 vCPUs (AMD EPYC).", "r²SCAN+rVV10 single point of a slab in our DFT code, 3 runs (105 to 132 atoms): 64 to 152 s each on 8 vCPUs (AMD EPYC, Intel Xeon).", "potentials and band edges of a bulk crystal in our DFT code, in r²SCAN+rVV10, 2 runs (7 to 44 atoms): 6 to 11 s each on 16 vCPUs (AMD EPYC, Intel Xeon).", "r²SCAN+rVV10 relaxation of a slab in our DFT code (237 atoms): 562 s on 32 vCPUs (Intel Xeon).", "r²SCAN+rVV10 relaxation of a slab in our DFT code (132 atoms): 107 s on 16 vCPUs (Intel Xeon).", "energies of bare slabs, with their faces cut and relaxed, in the learned potential PET-MAD with D3 (132 atoms): 141 s on 4 vCPUs (AMD EPYC).", "HSE06 band edges of Y₂Ge₂O₇, at listed points and over the zone, in our DFT code (44 atoms): 32 s on 16 vCPUs (AMD EPYC).", "HSE06 band edges of Ba₂ZrO₄, at listed points and over the zone, in our DFT code (7 atoms): 14 s on 16 vCPUs (AMD EPYC)."]}